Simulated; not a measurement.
{"formula": "CdGaSbSe", "space_group": "R3m", "property": "Raman spectrum", "method": {"name": "harmonic modes at Γ, from force constants by displacements in r²SCAN+rVV10, and Born charges and Raman tensors by perturbation theory in r²SCAN, with Placzek's formula for a powder's areas at 532 nm and 300 K, off resonance", "program": "The DFT code, with our own scripts for the modes, their symmetries and their areas", "known_error": "In our tests on 40 insulators, half of 110 measured Raman lines were met within 1.4%, and nine in ten within 7%."}, "notes": ["Strongest means of largest area. Widths aren't calculated, and a narrow line may stand taller.", "Only a few kinds of bond are examined in naming a mode's motion, so it may also stretch others.", "The values leave out spin–orbit coupling.", "The remaining notes are on the crystal's structure and ground state.", "Without spin–orbit coupling, a narrow gap in r²SCAN+rVV10 of a compound of Sb, Te, Hg or Tl can be too wide as well as too narrow.", "With spin–orbit coupling a gap in r²SCAN+rVV10 is usually too narrow, so it needn't be nearer the real one than the gap without."], "caution": "Some of these results are doubtful; see the notes after them.", "structure": {"cell": {"a": 4.305, "c": 21.238}, "sites": [["Cd", "3a", 0, 0, 0], ["Ga", "3a", 0, 0, 0.4956], ["Sb", "3a", 0, 0, 0.8692], ["Se", "3a", 0, 0, 0.3799]], "relaxed_in": "r²SCAN+rVV10", "starting_structure": "a guess, made by putting other elements into a structure that a learned potential had relaxed, and scaling its cell"}, "values": {"lines_allowed_by_symmetry": 6, "strongest_line_cm-1": null, "strongest_line_percent_of_area": null, "strongest_line_efficiency_1e-9_per_cm_per_sr": null, "total_efficiency_1e-9_per_cm_per_sr": null, "lines": [{"frequency_cm-1": 39, "symmetry": "E", "area_percent_of_strongest": null, "kinetic_energy_and_motion": "Cd 35%, Sb 31%, Ga 18%"}, {"frequency_cm-1": 141, "symmetry": "A1", "area_percent_of_strongest": null, "kinetic_energy_and_motion": "Cd 52%, Se 31%, Ga 17%"}, {"frequency_cm-1": 162, "symmetry": "E", "area_percent_of_strongest": null, "kinetic_energy_and_motion": "Se 64%, Cd 35%"}, {"frequency_cm-1": 173, "symmetry": "A1", "area_percent_of_strongest": null, "kinetic_energy_and_motion": "Sb 66%, Cd 18%"}, {"frequency_cm-1": 226, "symmetry": "A1", "area_percent_of_strongest": null, "kinetic_energy_and_motion": "Ga 63%, Se 35%; stretches Ga–Se"}, {"frequency_cm-1": 227, "symmetry": "E", "area_percent_of_strongest": null, "kinetic_energy_and_motion": "Ga 64%, Sb 36%; stretches Ga–Sb"}], "optical_modes_by_where_symmetry_allows_them": {"Raman and infrared": "3A1 + 3E"}, "mean_electronic_permittivity": 10.15}, "ground_state": {"method": "r²SCAN+rVV10", "program": "dft", "energy_above_hull_meV_per_atom": 13, "magnetic_order": "none"}, "notes_on_the_results": {"notes": ["In r²SCAN+rVV10 the least direct gap is only 0.61 eV, under our limit of 0.7 eV, below which a response of third order depends strongly on the gap, and may not be converged. So the lines' areas are unsettled, and nothing that rests on them counts as a value.", "Its lines under 50 cm⁻¹ aren't counted among the strongest, in the shares or in the efficiencies. They lie close to the laser's own line, and their areas go nearly as the inverse square of an unsure frequency. As calculated, and in percent of the strongest line above 50 cm⁻¹, the area is 10 at 39 cm⁻¹.", "By the unsettled areas, the line of largest area above 50 cm⁻¹, at 227 cm⁻¹ and of symmetry E, has an efficiency of 8849 × 10⁻⁹ per cm and steradian, and 63% of the area of all the transverse lines above 50 cm⁻¹. Together, they have 14109 × 10⁻⁹ per cm and steradian.", "With a least direct gap of only 0.61 eV in r²SCAN+rVV10, the Raman strengths are rough, and in our test a gap of 1.2 eV gave ZnO the wrong strongest line. They grow fast as a gap narrows, so any error in the gap shows in them, and a laser of 2.33 eV that is near the real gap, or above it, gives other strengths, by resonance.", "Polar modes are given at their transverse frequencies, with only the Raman area that is scattered within about 15 cm⁻¹ of those. Their longitudinal and oblique waves scatter at other frequencies, up to 247 cm⁻¹, and are left out of the lines, the total and the shares.", "A separate calculation of its harmonic spectrum, by frozen waves, found no imaginary mode at its own wavevectors."]}, "run_times": {"this_property": ["r²SCAN+rVV10 finite-difference Γ-point phonons with their ground state (4 atoms, 392 k-points): 27 s on 16 vCPUs (AMD EPYC).", "r²SCAN DFPT permittivity and Born charges with their ground state (4 atoms, 392 k-points, further k-points of its own for the field's response): 45 s on 16 vCPUs (AMD EPYC).", "r²SCAN DFPT Raman tensors and χ⁽²⁾ with their ground state (4 atoms, 6×6×6 k-mesh, 10×10×10 k-mesh for the density and further k-points of its own for the field's response): 5.8 min on 16 vCPUs (AMD EPYC).", "Together these used 1.9 vCPU-hours."]}}